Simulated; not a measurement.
{"formula": "Y2Pd2Cu", "space_group": "Immm", "property": "Bader charges", "method": {"name": "r²SCAN, with Bader's analysis of the density", "program": "our DFT code", "known_error": "In our tests on over 100 crystals, our DFT code's and VASP's mean charges of an element differed by 0.01 e in the median, and by about 0.3 e at most, in perchlorates, where our DFT code's match a calculation with all the electrons."}, "notes": ["A Bader charge is not an oxidation state: in a salt it's usually smaller, and in an alloy it also counts how the atoms share the space.", "Our own script averages the atoms' charges, and gives any maximum of the density on a bond between two like atoms of a non-metal or metalloid to those atoms.", "Electrons between the atoms, as in an electride, count as an atom's unless the density has a maximum there."], "values": {"mean_charges_e": {"Y": 1.64, "Pd": -1.4, "Cu": -0.49}, "mean_basin_volumes_Å3": {"Y": 16.2, "Pd": 24.8, "Cu": 18.7}}, "structure": {"cell": {"a": 4.254, "b": 5.738, "c": 8.25}, "sites": [["Y", "4i", 0, 0, 0.2956], ["Pd", "4g", 0, 0.264, 0], ["Cu", "2b", 0, 0.5, 0.5]], "relaxed_in": "r²SCAN", "starting_structure": "a guess, made by putting other elements into a known structure and scaling its cell"}, "ground_state": {"method": "r²SCAN", "program": "our DFT code", "energy_above_hull_meV_per_atom": 55, "magnetic_order": "none"}, "run_times": {"this_property": ["Our DFT code, r²SCAN single point with Bader charges (5 atoms, 864 k-points): 23 s on 4 vCPUs (AMD EPYC)."]}}